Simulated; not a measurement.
{"formula": "Au2B2SeS3", "space_group": "C2", "property": "surface energy and band edges", "of": {"face": "(1 0 0)", "terminations": ["half a plane of SeS, with Au at 1.09 Å beneath it as cut", "half a plane of SeS, with Au at 1.09 Å beneath it as cut"]}, "method": {"name": "r²SCAN on a slab", "program": "dft"}, "notes": ["The cut leaves half of one plane on each side, and a face that ends in a whole plane can have very different values.", "The cut breaks 3.3 Au–S (2.47 Å), 3.3 Au–Se (2.59 Å), 3.3 B–S (1.99 Å) and 3.3 B–Se (2.12 Å) bonds per nm², besides 3.3 Au–Au (2.96 Å) contacts, for the two new faces together.", "The slab's two sides end in the same planes, but their atoms may lie differently, so its energy and stress are their means, and any pair of numbers has one for each.", "The slab is bare and stoichiometric. A learned potential (PET-OMat) chose its cut and starting positions, from which r²SCAN relaxed it, with its middle held.", "The values leave out spin–orbit coupling.", "The remaining notes are on the crystal's structure and ground state.", "The gap in r²SCAN is typically 20 to 30% too narrow, by our tests.", "With spin–orbit coupling a gap in r²SCAN is usually too narrow, so it needn't be nearer the real one than the gap without."], "caution": "Some of these results are doubtful; see the notes after them.", "structure": {"cell": {"a": 10.581, "b": 5.369, "c": 5.576, "beta": 122.32}, "sites": [["Au", "4c", 0.1214, 0, 0.8038], ["B", "4c", 0.1324, 0.5211, 0.3888], ["Se", "2a", 0, 0.7155, 0], ["S", "2b", 0, 0.3689, 0.5], ["S", "4c", 0.2295, 0.2528, 0.3184]], "relaxed_in": "r²SCAN", "starting_structure": "a guess, made by putting other elements into a known structure and scaling its cell", "slab": {"atoms": 80, "thickness_A": 22.4, "surface_cell": {"a": 5.58, "b": 10.74, "gamma": 90.0}}}, "values": {"mean_surface_energy_J_per_m2": null, "ionisation_energy_eV": null, "electron_affinity_eV": null}, "ground_state": {"method": "r²SCAN", "program": "dft", "energy_above_hull_meV_per_atom": 252, "magnetic_order": "none"}, "notes_on_the_results": {"notes": ["More than 3.5 Å below the face, neighbouring atoms move 0.8 Å against each other as the slab relaxes, so it may no longer be a piece of this crystal. So its figures are unreliable, and none is given as a value.", "The remaining notes are on the crystal's structure and ground state.", "The crystal's relaxation moved far from the starting structure.", "Started from a learned potential's guess instead, DFT relaxes the crystal into another form, with space group C2 and 16.65 Å³ per atom, which is 5 meV per atom lower, and which the energy above the hull doesn't count."], "on_the_method": {"known_error": "None applies, since it gives no value."}}, "run_times": {"this_property": ["The learned potential PET-OMat, first guess at the structure, which DFT may not use (8 atoms): 13 s on 4 vCPUs (AMD EPYC).", "The learned potential PET-OMat, screening and relaxations of candidate slabs, 5 runs (at most 128 atoms): from 91 s (1 face) to 4.8 min (14 faces) on 16 vCPUs, summing to 14 min.", "r²SCAN single point, 18 runs: from 27 s (16 atoms, 156 k-points) to 7.6 min (96 atoms, 30 k-points, cell with vacuum) on 16 vCPUs (Intel Xeon), summing to 40 min.", "r²SCAN single point, 7 runs: from 17 s (8 atoms, 112 k-points) to 49 s (24 atoms, 16 k-points, cell with vacuum) on 4 vCPUs (Intel Xeon), summing to 3.4 min.", "r²SCAN relaxation in a fixed cell, 5 runs (cell with vacuum): from 19 s (24 atoms, 9 k-points, 7 steps) to 6.2 min (96 atoms, 10 k-points, 12 steps) on 16 vCPUs (Intel Xeon), summing to 11 min.", "r²SCAN single point with band energies, 2 runs (cell with vacuum): 2.9 min (80 atoms, 8 k-points, bands at 22 k-points) and 5.0 min (96 atoms, 12 k-points, bands at 13 k-points) on 16 vCPUs (Intel Xeon).", "r²SCAN single point with band energies, 2 runs (8 atoms, bands at 1 k-point): 11 s (75 k-points) and 13 s (60 k-points) on 4 vCPUs (Intel Xeon).", "HSE06 single point with band energies (8 atoms, 75 k-points, bands at 4 k-points): 21 s on 16 vCPUs (Intel Xeon).", "Together these used 20 vCPU-hours.", "These runs were for 7 cuts of its faces together."]}}